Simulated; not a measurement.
{"series": "Adsorption of CoCp2 on the Cl-ended (100) faces of Si and Ge", "what_changes": "the share of Ge", "about": "These values are gathered from the members' own records, and the series may have further members that aren't given here. A pair of members is compared in the methods that have both. The methods disagree on it if two put it in opposite orders, each by more than any stated margin, and it's otherwise too close to tell if one is within that margin. Signs are counted likewise. A percentage is null where the mean size is within the margin. Agreement between methods doesn't show that they're right.", "quantities": [{"quantity": "adsorption energy, in eV", "methods_and_checks": ["Plane-wave PAW DFT, with one adsorbate in a periodic slab's cell. A learned potential proposed the poses, r²SCAN+rVV10 relaxed the best, and the other functionals took its lowest structure, which they relaxed again on metals and left as it was elsewhere, so another form may be lower in them. Each value is for the lowest structure found in which the adsorbate stays whole, counted from the clean slab and the free adsorbate, and is negative for binding. A member that reacted in every start, or in effect in its lowest structure, is missing. Reactions weren't searched for and no barrier was calculated, so a member with no remark on a lower product may be only metastable too. Members can also differ in their cell, as each one's coverage shows, and unlike surfaces in their slab's thickness and in how fully they're ended."], "members": [{"member": "Si(100)-(2×1), with one Cl on each dimer atom", "note": "0.8 per nm²; no bond to the surface; its class is unchecked against measurements; its own record has a doubt", "r²SCAN+rVV10": -0.92, "rev-vdW-DF2": -0.95, "RPBE-D3": -0.89, "HSE06-D3": -0.6}, {"member": "Si₀.₅Ge₀.₅(100)-(2×1), with one Cl on each dimer atom", "note": "0.8 per nm²; no bond to the surface; its class is unchecked against measurements; its own record has a doubt", "r²SCAN+rVV10": -0.99, "rev-vdW-DF2": -1.01, "RPBE-D3": -0.93, "HSE06-D3": -0.64}, {"member": "Ge(100)-(2×1), with one Cl on each dimer atom", "note": "0.8 per nm²; no bond to the surface; on a denser k-mesh than usual; this state may have a partly filled band, so its energy may depend more than usual on the coverage; its class is unchecked against measurements; its own record has a doubt", "r²SCAN+rVV10": -1.08, "rev-vdW-DF2": -1.25, "RPBE-D3": -1.14}], "agreement": {"margin": 0.05, "all methods": {"on_each_member's_sign": {"agree": 3, "disagree": 0}, "on_each_pair's_order": {"agree": 2, "disagree": 0, "too_close_to_tell": 1}}, "rev-vdW-DF2 against r²SCAN+rVV10": {"on_each_member's_sign": {"agree": 3, "disagree": 0}, "on_each_pair's_order": {"agree": 3, "disagree": 0}, "mean_difference": -0.0733, "mean_absolute_difference_as_percent_of_the_mean_size": 7.4, "mean_absolute_difference_in_changes_between_members_as_percent_of_their_mean_size": 93.7}, "RPBE-D3 against r²SCAN+rVV10": {"on_each_member's_sign": {"agree": 3, "disagree": 0}, "on_each_pair's_order": {"agree": 2, "disagree": 0, "too_close_to_tell": 1}, "mean_difference": 0.01, "mean_absolute_difference_as_percent_of_the_mean_size": 5.0, "mean_absolute_difference_in_changes_between_members_as_percent_of_their_mean_size": 75.0}, "HSE06-D3 against r²SCAN+rVV10": {"on_each_member's_sign": {"agree": 2, "disagree": 0}, "on_each_pair's_order": {"agree": 0, "disagree": 0, "too_close_to_tell": 1}, "mean_difference": 0.335, "mean_absolute_difference_as_percent_of_the_mean_size": 35.1, "mean_absolute_difference_in_changes_between_members_as_percent_of_their_mean_size": 42.9}}}]}